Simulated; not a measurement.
{"material": "Pnma SrZnO₂(001) on Pnma SrGd₂O₄(100)", "family": "junctions of semiconductors and insulators", "design": {"substrate": "SrGd2O4", "film": "SrZnO2", "fit": 1}, "method": "One abrupt interface between two stoichiometric slabs in vacuum, at 0 K, with the film strained to the substrate. Indices are on the axes of each space group's standard setting. Each crystal was relaxed beforehand in r²SCAN+rVV10 in VASP. The learned potential PET-MAD ranked its faces and endings, and with D3 chose the arrangement, and but for magnetic metals and some other magnets set the film's thinning and inner displacements and each slab's far face, which DFT holds as they are. r²SCAN+rVV10 in our DFT code (PAW, 480 eV, dipole correction) relaxed up to 6 Å on each side of the interface, and the same atoms of each slab alone, for up to three pairs of endings. The values are those of the pair with the highest work of separation less the cost of its two cuts, which is the potential's less what the bare slabs gain in DFT. Band edges are those of the unstrained bulk crystals in HSE06, plus any spin–orbit shift from r²SCAN in VASP, lined up by the atoms' potentials in each slab's middle, and followed to the interface along any field there.", "check_against_measurements": {"summary": "The valence offsets were compared with published measurements on 103 pairs, whatever face was measured, and the conduction offsets on 40, many of them derived from measured gaps. They were 0.91 and 0.93 eV off (root mean square). Half of the valence offsets were within 0.38 eV, but 19 missed by over 1 eV, and the worst by 3.9 eV. Sorted afterwards, those with a face that is said to be made neutral by a partly filled plane, or with a warning of a field, did no better than predicting no change, and those with a gap of over 6 eV were about 1.2 eV off. The work and the dipole are unchecked. About a fifth of the library was added after this comparison: most of its magnets, ordered alloys and semimetals, every crystal of over 24 atoms, and those with Pr, Nd or a noble gas.", "properties": {"valence offset": {"bar": "missed, with a mean error in a change of 0.92 eV, against a bar of 0.35 and 1.76 for predicting no change", "least_change_taken_as_resolved": "0.95 eV"}, "conduction offset": {"bar": "missed, with a mean error in a change of 0.70 eV, against a bar of 0.35 and 1.42 for predicting no change", "least_change_taken_as_resolved": "0.95 eV"}}}, "known_limit": "Where our DFT code holds a lanthanide's 4f shell in the core, it uses pslibrary's PAW files with an added f projector. That projector was set by agreement with VASP, so a repeat in VASP isn't wholly independent.", "warnings": ["The 4f electrons of Gd are held in the core, as for a trivalent atom, by pslibrary's PAW files with an added f projector that was set by agreement with VASP.", "Only those faces of SrGd₂O₄ that have small cells were tried, so it may have one of lower energy.", "Nothing tests how far the two crystals would react in time, or whether this interface could be grown. Other faces, endings or oxygen contents can give very different values."], "caution": "Some of these results are doubtful; see the notes after them.", "substrate": {"formula": "SrGd2O4", "space_group": "Pnma", "lattice_lengths_A": [10.054, 3.45, 11.98], "face": "(100)", "cells_in_the_ending": 1, "outer_planes_before_relaxing": "Sr, O at 0.4 Å, O at 1.2 Å, Gd₂O at 1.7 Å (the cut goes through a plane of Sr₂, and leaves it partly filled, with Sr)", "on_the_relaxed_bare_face": "each element's outermost atom lies at a depth of 0.0 Å for Sr, 0.2 Å for O and 1.4 Å for Gd", "hse06_gap_eV": 5.09, "r2scan_rvv10_gap_without_spin_orbit_coupling_eV": 4.07, "spin_orbit_coupling_included": true, "bare_ionisation_energy_eV": 4.86, "bare_electron_affinity_eV": -0.23}, "film": {"formula": "SrZnO2", "space_group": "Pnma", "lattice_lengths_A": [5.791, 3.333, 11.318], "face": "(001)", "cells_in_the_ending": 1, "outer_planes_before_relaxing": "O, SrZn at 1.0 Å, O₂ at 2.4 Å", "on_the_relaxed_bare_face": "each element's outermost atom lies at a depth of 0.0 Å for O, 0.6 Å for Zn and 0.9 Å for Sr", "note": "The lattice lengths are the unstrained crystal's, and the bare levels the strained film's.", "hse06_gap_eV": 3.86, "r2scan_rvv10_gap_without_spin_orbit_coupling_eV": 2.74, "spin_orbit_coupling_included": true, "bare_ionisation_energy_eV": 6.06, "bare_electron_affinity_eV": 2.2}, "fit": "2 cells of SrZnO₂(001) on 1 of SrGd₂O₄(100), with [010] along [010], in 41.3 Å² and 120 atoms; the film is strained by +3.5% and +3.4% in the plane and −2.2% along its normal", "values": {"valence_offset_eV": 0.46, "conduction_offset_eV": -0.77, "work_of_separation_J_per_m2": 1.31, "shortest_distance_across_A": 2.26, "interface_dipole_eV": 1.65, "alignment": "straddling (type I), with the lower conduction edge in SrZnO₂ and the higher valence edge in SrZnO₂"}, "standard_errors": {}, "definitions": {"valence_offset_eV": "The film's valence edge less the substrate's.", "conduction_offset_eV": "The film's conduction edge less the substrate's.", "work_of_separation_J_per_m2": "The energy to part the interface into two relaxed slabs, with the film still strained.", "shortest_distance_across_A": "The shortest distance between an atom of the substrate and one of the film.", "interface_dipole_eV": "How far joining raises the film's levels against the substrate's, from where a common vacuum level puts them."}, "search": ["the learned potential PET-MAD, with D3's dispersion, relaxed 32 placings, and has a work of separation of 1.30 J/m² for this one", "SrGd₂O₄ ends, before relaxing and in one cell of its face, in Sr, O at 0.4 Å, O at 1.2 Å, Gd₂O at 1.7 Å (the cut goes through a plane of Sr₂, and leaves it partly filled, with Sr)", "SrZnO₂ ends, before relaxing and in one cell of its face, in O, SrZn at 1.0 Å, O₂ at 2.4 Å", "the potential has no spin, and was given Y in place of Gd"], "other_endings": [], "bonding": "shortest distance across 2.26 Å (O–Gd, the film's atom first); contacts within 1.17 times their covalent radii and 0.7 Å of both atoms' shortest: O–Gd 2.4 per nm² at 2.26 Å, O–Sr 4.8 per nm² at 2.45 Å, Sr–O 9.7 per nm² at 2.66–2.67 Å, Zn–Sr 2.4 per nm² at 2.73 Å", "structure": {"cell_A": [[3.45, 0.0, 0.0], [0.0, 11.98, 0.0], [0.0, 0.0, 56.0]], "symbols": "Sr O O Gd Gd O O O O Gd Gd O O Sr Sr O O Gd Gd O O O O Gd Gd O O Sr Sr O O Gd Gd O O O O Gd Gd O O Sr Sr O O Gd Gd O O O O Gd Gd O O Sr O Zn Sr O O Sr Zn O O Zn Sr O O Sr Zn O O Zn Sr O O Sr Zn O O Zn Sr O O Sr Zn O O Zn Sr O O Sr Zn O O Zn Sr O O Sr Zn O O Zn Sr O O Sr Zn O O Zn Sr O O Sr Zn O", "substrate_atoms": 56, "positions_from_the_learned_potential_A": [[0.87, 7.94, 7.17], [2.59, 9.64, 7.4], [2.59, 6.23, 8.08], [0.86, 10.69, 8.62], [0.86, 4.71, 8.82], [0.86, 0.87, 8.79], [2.59, 3.56, 9.4], [0.86, 8.55, 9.6], [2.59, 11.01, 10.16], [2.59, 7.38, 10.22], [2.59, 1.35, 10.06], [0.86, 5.79, 10.68], [0.86, 2.15, 11.57], [2.59, 4.11, 11.96], [0.86, 10.27, 11.91], [2.59, 8.07, 12.3], [2.59, 11.76, 13.11], [0.86, 7.32, 13.59], [0.86, 1.35, 13.68], [0.86, 5.04, 13.69], [2.59, 2.6, 14.32], [0.86, 9.38, 14.53], [2.59, 6.94, 15.15], [2.59, 10.63, 15.17], [2.59, 4.66, 15.26], [0.86, 0.22, 15.73], [0.86, 3.84, 16.58], [0.86, 7.78, 16.94], [2.59, 1.79, 16.94], [2.59, 9.83, 17.3], [2.59, 6.21, 18.14], [0.86, 10.65, 18.62], [0.86, 4.64, 18.7], [0.86, 0.95, 18.72], [2.59, 3.39, 19.34], [0.86, 8.59, 19.56], [2.59, 11.03, 20.18], [2.59, 7.34, 20.2], [2.59, 1.33, 20.28], [0.86, 5.77, 20.76], [0.86, 2.33, 21.54], [2.59, 4.33, 21.89], [0.87, 10.15, 22.0], [2.59, 8.08, 22.3], [2.59, 0.15, 22.73], [0.86, 7.29, 23.71], [0.86, 1.38, 23.4], [0.87, 4.89, 23.75], [2.59, 2.25, 24.75], [0.87, 9.39, 24.53], [2.59, 6.94, 25.08], [2.59, 9.59, 25.93], [2.59, 4.7, 25.33], [0.86, 11.02, 26.89], [0.87, 4.41, 26.82], [0.86, 1.57, 26.52], [0.86, 11.21, 48.83], [2.59, 11.69, 48.26], [0.86, 2.92, 47.94], [2.58, 1.27, 47.01], [2.59, 10.15, 46.62], [0.86, 11.75, 45.6], [2.59, 2.62, 45.45], [0.86, 2.21, 44.52], [2.59, 11.37, 43.6], [0.86, 11.03, 42.63], [2.59, 1.95, 42.59], [0.86, 3.53, 41.38], [0.86, 0.53, 41.22], [2.59, 10.94, 40.01], [0.86, 2.05, 39.97], [2.59, 2.38, 39.0], [0.86, 11.26, 38.07], [2.59, 11.6, 37.09], [0.86, 2.71, 37.06], [2.59, 1.12, 35.85], [2.59, 10.11, 35.69], [0.86, 11.69, 34.48], [2.59, 2.61, 34.44], [0.86, 2.28, 33.47], [2.59, 11.32, 32.6], [0.86, 10.94, 31.63], [2.59, 1.91, 31.62], [0.86, 3.58, 30.34], [0.86, 0.49, 30.34], [2.59, 11.03, 28.97], [0.86, 2.04, 29.21], [2.59, 1.91, 28.23], [0.86, 5.22, 48.83], [2.59, 5.7, 48.26], [0.86, 8.91, 47.94], [2.58, 7.26, 47.01], [2.59, 4.16, 46.62], [0.86, 5.76, 45.6], [2.59, 8.61, 45.45], [0.86, 8.2, 44.52], [2.59, 5.38, 43.6], [0.86, 5.04, 42.63], [2.59, 7.94, 42.59], [0.86, 9.52, 41.38], [0.86, 6.53, 41.22], [2.59, 4.95, 40.01], [0.86, 8.04, 39.97], [2.59, 8.37, 39.0], [0.86, 5.27, 38.07], [2.59, 5.61, 37.09], [0.86, 8.7, 37.06], [2.59, 7.12, 35.85], [2.59, 4.12, 35.69], [0.86, 5.7, 34.48], [2.59, 8.6, 34.44], [0.86, 8.27, 33.47], [2.59, 5.48, 32.44], [0.87, 5.17, 31.46], [2.59, 7.96, 31.44], [0.86, 9.51, 30.32], [0.86, 6.51, 29.9], [2.59, 4.86, 28.79], [0.87, 8.14, 28.74], [2.59, 8.58, 27.92]], "relaxed_positions_A": [[0.87, 7.94, 7.17], [2.59, 9.64, 7.4], [2.59, 6.23, 8.08], [0.86, 10.69, 8.62], [0.86, 4.71, 8.82], [0.86, 0.87, 8.79], [2.59, 3.56, 9.4], [0.86, 8.55, 9.6], [2.59, 11.01, 10.16], [2.59, 7.38, 10.22], [2.59, 1.35, 10.06], [0.86, 5.79, 10.68], [0.86, 2.15, 11.57], [2.59, 4.11, 11.96], [0.86, 10.27, 11.91], [2.59, 8.07, 12.3], [2.59, 11.76, 13.11], [0.86, 7.32, 13.59], [0.86, 1.35, 13.68], [0.86, 5.04, 13.69], [2.59, 2.6, 14.32], [0.86, 9.38, 14.53], [2.59, 6.94, 15.15], [2.59, 10.63, 15.17], [2.59, 4.66, 15.26], [0.86, 0.22, 15.73], [0.86, 3.84, 16.58], [0.86, 7.78, 16.94], [2.59, 1.79, 16.94], [2.59, 9.83, 17.3], [2.59, 6.21, 18.14], [0.86, 10.65, 18.62], [0.86, 4.64, 18.7], [0.86, 0.95, 18.72], [2.59, 3.39, 19.34], [0.86, 8.59, 19.56], [2.59, 11.03, 20.18], [2.59, 7.34, 20.2], [2.59, 1.33, 20.28], [0.86, 5.77, 20.76], [0.86, 2.39, 21.58], [2.59, 4.33, 21.91], [0.86, 10.17, 22.01], [2.59, 8.12, 22.31], [2.59, 0.17, 22.71], [0.86, 7.3, 23.71], [0.86, 1.4, 23.45], [0.86, 4.91, 23.8], [2.59, 2.27, 24.83], [0.86, 9.42, 24.53], [2.59, 7.01, 25.15], [2.59, 9.51, 25.97], [2.59, 4.72, 25.41], [0.86, 11.0, 26.97], [0.86, 4.41, 26.91], [0.86, 1.53, 26.58], [0.87, 11.15, 48.9], [2.59, 11.64, 48.34], [0.86, 2.87, 48.01], [2.59, 1.22, 47.08], [2.59, 10.09, 46.69], [0.86, 11.7, 45.68], [2.59, 2.56, 45.52], [0.86, 2.15, 44.59], [2.59, 11.31, 43.67], [0.86, 10.98, 42.7], [2.59, 1.9, 42.66], [0.87, 3.47, 41.46], [0.86, 0.48, 41.29], [2.59, 10.88, 40.08], [0.86, 1.99, 40.04], [2.59, 2.32, 39.07], [0.86, 11.21, 38.14], [2.59, 11.54, 37.17], [0.86, 2.65, 37.13], [2.59, 1.07, 35.92], [2.59, 10.05, 35.76], [0.86, 11.63, 34.55], [2.59, 2.55, 34.51], [0.86, 2.22, 33.54], [2.59, 11.31, 32.67], [0.86, 10.93, 31.69], [2.59, 1.86, 31.7], [0.86, 3.55, 30.42], [0.86, 0.46, 30.4], [2.59, 11.0, 29.01], [0.86, 2.02, 29.27], [2.59, 1.89, 28.29], [0.87, 5.16, 48.9], [2.59, 5.65, 48.34], [0.86, 8.86, 48.01], [2.59, 7.21, 47.08], [2.59, 4.1, 46.69], [0.86, 5.71, 45.68], [2.59, 8.55, 45.52], [0.86, 8.14, 44.59], [2.59, 5.32, 43.67], [0.86, 4.99, 42.7], [2.59, 7.89, 42.66], [0.87, 9.46, 41.46], [0.86, 6.47, 41.29], [2.59, 4.89, 40.08], [0.86, 7.98, 40.04], [2.59, 8.31, 39.07], [0.86, 5.22, 38.14], [2.59, 5.55, 37.17], [0.86, 8.64, 37.13], [2.59, 7.06, 35.92], [2.59, 4.06, 35.76], [0.86, 5.64, 34.55], [2.59, 8.54, 34.51], [0.86, 8.22, 33.54], [2.59, 5.45, 32.53], [0.86, 5.14, 31.55], [2.59, 7.93, 31.52], [0.86, 9.48, 30.4], [0.86, 6.48, 30.0], [2.59, 4.84, 28.88], [0.86, 8.1, 28.83], [2.59, 8.53, 28.02]], "largest_force_eV_per_A": 0.071}, "notes_on_the_results": {"warnings": ["SrGd₂O₄'s bare levels, and so the dipole, are those of its partly filled plane, and may be far from a real surface's. So may the line-up, where the crystals hardly bond.", "The joined cell has rearranged, moving an atom of Sr in SrGd₂O₄ by 1.8 Å, and another search could end elsewhere."]}, "run_times": ["structure search with the learned potential PET-MAD and D3 (120 atoms): 209 s on 16 vCPUs (Intel Xeon).", "r²SCAN+rVV10 potentials and edges of a bulk crystal in our DFT code (28 atoms): 7 s on 16 vCPUs (AMD EPYC).", "HSE06 band edges of a bulk crystal in our DFT code (28 atoms): 85 s on 60 vCPUs (AMD EPYC).", "r²SCAN+rVV10 potentials and edges of a bulk crystal in our DFT code (16 atoms): 10 s on 16 vCPUs (Intel Xeon).", "HSE06 band edges of a bulk crystal in our DFT code (16 atoms): 8 s on 16 vCPUs (AMD EPYC).", "r²SCAN+rVV10 relaxation of a slab in our DFT code, 2 runs (56 to 120 atoms): 304 to 2,083 s each on 16 vCPUs (Intel Xeon).", "r²SCAN+rVV10 single point of a slab in our DFT code, 2 runs (56 to 120 atoms): 54 to 605 s each on 16 vCPUs (AMD EPYC, Intel Xeon).", "r²SCAN+rVV10 relaxation of a slab in our DFT code (64 atoms): 101 s on 16 vCPUs (Intel Xeon).", "r²SCAN+rVV10 single point of a slab in our DFT code (64 atoms): 40 s on 16 vCPUs (Intel Xeon)."]}